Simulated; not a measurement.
{"material": "Fm-3m HfB₁₂(111) on P-3m1 Mg₃Sb₂(0001)", "family": "metals on semiconductors and insulators", "design": {"substrate": "Mg3Sb2", "film": "HfB12", "fit": 1}, "method": "One abrupt interface between two stoichiometric slabs in vacuum, at 0 K, with the film strained to the substrate. Indices are on the axes of each space group's standard setting. Each crystal was relaxed beforehand in r²SCAN+rVV10 in VASP. The learned potential PET-MAD ranked its faces and endings, and with D3 chose the arrangement, and but for magnetic metals and some other magnets set the film's thinning and inner displacements and each slab's far face, which DFT holds as they are. r²SCAN+rVV10 in our DFT code (PAW, 480 eV, dipole correction) relaxed up to 6 Å on each side of the interface, and the same atoms of each slab alone, for up to three pairs of endings. The values are those of the pair with the highest work of separation less the cost of its two cuts, which is the potential's less what the bare slabs gain in DFT. That pair's bare film is then compared, by its shape, with a table, made once beforehand, of the substrates that this library's calculations relaxed for the same cut of its face. Here the most like of them lies clearly above the lowest in a cell that tiles this one, of those with no more paired anions. So the film is also started from that lowest slab, strained to fit, and relaxed and run in the same way as the search's. It ends 0.25 J/m² lower, so the work of separation, the film's bare levels and the dipole are that film's. Band edges are those of the unstrained bulk crystals in HSE06, plus any spin–orbit shift, lined up by the atoms' potentials in each slab's middle, and followed to the interface along any field there. The spin–orbit shifts of Mg₃Sb₂ are HSE06's own, on that build. They're how far the whole zone's edges move, against the mean potential, when the coupling is turned on.", "check_against_measurements": {"summary": "The barriers were compared with published measurements on 249 pairs, whatever face was measured and with a pair's two barriers related by its measured gap, and were 0.45 eV off for electrons and 0.53 for holes (root mean square), with the largest misses on wide gaps. Their differences between two substrates under one metal beat predicting none, though for electrons only narrowly without the gaps of over 5 eV, but those between two metals on one substrate didn't: they were 0.44 eV off against 0.38, though 70% of those measured at 0.2 eV or more had the right sign. The works were compared with those of 62 pairs, mostly from liquid drops on ceramics or glass and then raised by 28% (the median by which the solid metals' calculated surface energies exceed their liquids' measured surface tensions), and were 0.76 J/m² too high on average, most of all on nitrides, SiC and diamond, and their differences were worse than predicting none (1.04 against 0.54 J/m²). The dipole is unchecked. Where two metals' barriers were calculated to differ by 0.65 eV or more, the measured difference was typically a third of that, so a ranking of metals is the calculation's, and may not hold in real contacts. The 25 electron barriers that were calculated at 0.6 eV or less, with 1.5 eV or more for holes, were 0.5 eV too low on average. About a fifth of the library was added after this comparison: most of its magnets, ordered alloys and semimetals, every crystal of over 24 atoms, and those with Pr, Nd or a noble gas. Eleven electron barriers with those metals, seven of them Cr's, were then 0.77 eV off, or 0.43 without Cr on BN, which was 2.2 eV too low. Three more were stopped unfinished.", "properties": {"electron barrier": {"bar": "missed, with an error in a change of substrate of 0.63 eV, against a bar of 0.40 and 1.31 for predicting no change", "least_change_taken_as_resolved": "0.65 eV"}, "hole barrier": {"bar": "missed, with an error in a change of substrate of 0.80 eV, against a bar of 0.40 and 1.71 for predicting no change", "least_change_taken_as_resolved": "0.8 eV"}}, "failed": {"a barrier's change between two metals on one substrate": "an error of 0.44 eV, against a bar of 0.40 and 0.38 for predicting no change", "work of separation": "an error in a change of 1.04 J/m², against a bar of 0.45 and 0.54 for predicting no change"}}, "known_limit": "Against measurements of liquid metals on crystals with a gap, this method's works of separation did worse than predicting no change. They are those of ideal, clean faces, and can be many times the measured ones, above all on diamond, SiC and nitrides.", "warnings": ["Nothing tests how far the two crystals would react in time, or whether this interface could be grown. Other faces, endings or oxygen contents can give very different values."], "caution": "Some of these results are doubtful; see the notes after them.", "substrate": {"formula": "Mg3Sb2", "space_group": "P-3m1", "lattice_lengths_A": [4.559, 4.559, 7.203], "face": "(0001)", "cells_in_the_ending": 1, "outer_planes_before_relaxing": "Mg, Sb at 1.0 Å, Mg at 2.6 Å", "on_the_relaxed_bare_face": "each element's outermost atom lies at a depth of 0.0 Å for Mg and 0.7 Å for Sb", "hse06_gap_eV": 0.47, "r2scan_rvv10_gap_without_spin_orbit_coupling_eV": 0.54, "spin_orbit_coupling_included": true, "bare_ionisation_energy_eV": 3.54, "bare_electron_affinity_eV": 3.08}, "film": {"formula": "HfB12", "space_group": "Fm-3m", "lattice_lengths_A": [7.364, 7.364, 7.364], "face": "(111)", "cells_in_the_ending": 1, "outer_planes_before_relaxing": "B₆, B₃ at 1.4 Å, Hf at 2.1 Å, B₃ at 2.8 Å", "on_the_relaxed_bare_face": "each element's outermost atom lies at a depth of 0.0 Å for B and 2.3 Å for Hf", "note": "The lattice lengths are the unstrained crystal's, and the bare levels the strained film's.", "bare_work_function_eV": 5.61}, "fit": "3 cells of HfB₁₂(111) on 4 of Mg₃Sb₂(0001), with [11-2] along [11-20], in 72.0 Å² and 197 atoms; the film is strained by +1.1% and +1.1% in the plane and −0.1% along its normal", "values": {"electron_barrier_eV": 0.43, "hole_barrier_eV": 0.03, "work_of_separation_J_per_m2": 1.6, "shortest_distance_across_A": 2.36, "interface_dipole_eV": 2.1}, "standard_errors": {"electron_barrier_eV": 0.2, "hole_barrier_eV": 0.2, "interface_dipole_eV": 0.2}, "definitions": {"electron_barrier_eV": "The substrate's conduction edge less the Fermi level.", "hole_barrier_eV": "The Fermi level less the substrate's valence edge.", "work_of_separation_J_per_m2": "The energy to part the interface into two relaxed slabs, with the film still strained.", "shortest_distance_across_A": "The shortest distance between an atom of the substrate and one of the film.", "interface_dipole_eV": "How far joining raises the film's levels against the substrate's, from where a common vacuum level puts them.", "standard_errors": "Rough allowances for tied endings, a field in a slab, charge in r²SCAN's bands or a semimetal's gap on the k-mesh. They aren't statistical, and leave out the method's own error."}, "search": ["the learned potential PET-MAD, with D3's dispersion, relaxed 32 placings of 2 pairs of endings, and has a work of separation of 2.03 J/m² for this one, against its own bare slabs", "Mg₃Sb₂ ends, before relaxing and in one cell of its face, in Mg, Sb at 1.0 Å, Mg at 2.6 Å", "HfB₁₂ ends, before relaxing and in one cell of its face, in B₆, B₃ at 1.4 Å, Hf at 2.1 Å, B₃ at 2.8 Å"], "other_endings": ["with HfB₁₂ ending in B₃, Hf at 0.7 Å, B₃ at 1.4 Å, B₆ at 2.8 Å, the search's own cells rank 0.82 J/m² behind in the same DFT, and that pair was taken no further"], "bonding": "shortest distance across 2.36 Å (B–Mg, the film's atom first); contacts within 1.17 times their covalent radii and 0.7 Å of both atoms' shortest: B–Mg 23.6 per nm² at 2.36–2.63 Å, B–Sb 5.6 per nm² at 2.39–2.53 Å", "structure": {"cell_A": [[9.118, 0.0, 0.0], [-4.559, 7.897, 0.0], [0.0, 0.0, 53.76]], "symbols": "Mg Sb Mg Sb Mg Mg Sb Mg Sb Mg Mg Sb Mg Sb Mg Mg Sb Mg Sb Mg Mg Sb Mg Sb Mg Mg Sb Mg Sb Mg Mg Sb Mg Sb Mg Mg Sb Mg Sb Mg Mg Sb Mg Sb Mg Mg Sb Mg Sb Mg Mg Sb Mg Sb Mg Mg Sb Mg Sb Mg Mg Sb Mg Sb Mg Mg Sb Mg Sb Mg Mg Sb Mg Sb Mg Mg Sb Mg Sb Mg B B B Hf B B B B B B B B B B B B Hf B B B B B B B B B B B B Hf B B B B B B B B B B B B Hf B B B B B B B B B B B B Hf B B B B B B B B B B B B Hf B B B B B B B B B B B B Hf B B B B B B B B B B B B Hf B B B B B B B B B B B B Hf B B B B B B B B B", "substrate_atoms": 80, "positions_from_the_learned_potential_A": [[2.28, 1.32, 6.99], [-0.0, 2.64, 7.7], [0.01, 0.0, 9.44], [2.28, 1.32, 11.03], [0.0, 2.63, 12.04], [2.28, 1.32, 13.95], [0.0, 2.63, 14.96], [0.0, 0.0, 16.6], [2.28, 1.32, 18.23], [0.0, 2.63, 19.24], [2.28, 1.32, 21.16], [0.0, 2.63, 22.16], [0.0, 0.0, 23.8], [2.28, 1.32, 25.44], [0.0, 2.63, 26.44], [2.28, 1.32, 28.36], [0.01, 2.66, 29.27], [0.51, 0.44, 31.11], [2.6, 1.86, 32.57], [-0.13, 2.22, 33.85], [-0.0, 5.27, 6.99], [-2.28, 6.59, 7.7], [-2.27, 3.95, 9.44], [0.0, 5.26, 11.03], [-2.28, 6.58, 12.04], [0.0, 5.26, 13.95], [-2.28, 6.58, 14.96], [-2.28, 3.95, 16.6], [0.0, 5.26, 18.23], [-2.28, 6.58, 19.24], [0.0, 5.26, 21.16], [-2.28, 6.58, 22.16], [-2.28, 3.95, 23.8], [0.0, 5.26, 25.44], [-2.28, 6.58, 26.44], [0.0, 5.26, 28.36], [-2.32, 6.54, 29.49], [-1.64, 4.21, 31.33], [0.37, 5.6, 32.91], [-1.84, 7.15, 33.61], [6.84, 1.32, 6.99], [4.56, 2.64, 7.7], [4.57, 0.0, 9.44], [6.84, 1.32, 11.03], [4.56, 2.63, 12.04], [6.84, 1.32, 13.95], [4.56, 2.63, 14.96], [4.56, 0.0, 16.6], [6.84, 1.32, 18.23], [4.56, 2.63, 19.24], [6.84, 1.32, 21.16], [4.56, 2.63, 22.16], [4.56, 0.0, 23.8], [6.84, 1.32, 25.44], [4.56, 2.63, 26.44], [6.84, 1.32, 28.36], [4.54, 2.64, 29.31], [4.57, 0.12, 31.01], [7.03, 1.44, 31.96], [5.22, 2.14, 33.98], [4.56, 5.27, 6.99], [2.28, 6.59, 7.7], [2.29, 3.95, 9.44], [4.56, 5.26, 11.03], [2.28, 6.58, 12.04], [4.56, 5.26, 13.95], [2.28, 6.58, 14.96], [2.28, 3.95, 16.6], [4.56, 5.26, 18.23], [2.28, 6.58, 19.24], [4.56, 5.26, 21.16], [2.28, 6.58, 22.16], [2.28, 3.95, 23.8], [4.56, 5.26, 25.44], [2.28, 6.58, 26.44], [4.56, 5.26, 28.36], [2.25, 6.54, 29.39], [2.26, 3.96, 30.74], [5.09, 5.33, 33.6], [2.56, 7.16, 33.98], [0.23, 6.57, 46.77], [4.8, 0.28, 46.76], [-1.16, 7.38, 46.77], [2.81, 7.37, 45.88], [0.79, 5.62, 45.54], [0.79, 3.87, 45.53], [2.3, 4.75, 45.54], [-1.73, 6.48, 44.07], [-0.26, 5.63, 44.07], [2.84, 0.37, 44.07], [4.3, 1.22, 44.07], [1.29, 6.52, 44.07], [5.85, 0.33, 44.07], [1.81, 3.85, 42.62], [1.8, 5.63, 42.62], [0.26, 4.74, 42.62], [-0.23, 7.38, 41.95], [2.3, 3.0, 41.27], [2.3, 6.48, 41.27], [-0.72, 4.74, 41.27], [4.36, 1.22, 39.83], [5.82, 0.37, 39.83], [-0.2, 5.63, 39.82], [1.27, 6.48, 39.82], [2.81, 3.9, 39.83], [2.81, 5.59, 39.83], [3.25, 1.2, 38.39], [-1.17, 5.57, 38.34], [1.81, 7.45, 38.39], [1.14, 4.51, 37.76], [3.55, 0.13, 37.08], [-0.4, 6.35, 36.97], [0.72, 7.7, 37.09], [1.2, 6.46, 35.95], [2.74, 5.52, 35.91], [1.27, 3.04, 35.55], [2.71, 3.84, 35.61], [-0.27, 3.89, 35.49], [-0.28, 5.59, 35.38], [0.23, 1.31, 46.77], [0.24, 2.91, 46.76], [-1.16, 2.12, 46.77], [2.81, 2.11, 45.88], [0.79, 0.35, 45.54], [5.35, 6.5, 45.53], [-2.26, 7.38, 45.54], [7.39, 1.21, 44.07], [8.86, 0.37, 44.07], [-1.72, 3.0, 44.07], [-0.25, 3.85, 44.07], [1.29, 1.26, 44.07], [1.29, 2.96, 44.07], [-2.75, 6.48, 42.62], [1.8, 0.37, 42.62], [4.82, 7.38, 42.62], [-0.23, 2.11, 41.95], [-2.26, 5.63, 41.27], [2.3, 1.22, 41.27], [3.84, 7.38, 41.27], [-0.2, 3.85, 39.83], [1.26, 3.0, 39.83], [-0.2, 0.37, 39.82], [1.27, 1.21, 39.82], [-1.74, 6.53, 39.83], [2.81, 0.32, 39.83], [-1.23, 3.8, 38.38], [7.91, 0.41, 38.37], [1.74, 2.12, 38.38], [-3.41, 7.62, 37.74], [-0.8, 2.97, 36.98], [8.4, 1.22, 36.98], [0.77, 2.15, 37.01], [1.24, 1.22, 35.55], [2.71, 0.44, 35.65], [5.79, 5.71, 35.89], [-1.78, 6.64, 35.91], [4.22, 6.55, 35.49], [8.84, 0.37, 35.45], [4.79, 3.94, 46.77], [4.8, 5.54, 46.76], [3.4, 4.75, 46.77], [-1.75, 4.74, 45.88], [5.34, 2.98, 45.54], [5.35, 1.24, 45.53], [6.86, 2.11, 45.54], [2.83, 3.85, 44.07], [4.3, 3.0, 44.07], [2.84, 5.63, 44.07], [4.3, 6.48, 44.07], [5.85, 3.89, 44.07], [5.85, 5.59, 44.07], [6.36, 1.22, 42.62], [6.36, 3.0, 42.62], [4.82, 2.11, 42.62], [4.33, 4.74, 41.95], [6.85, 0.37, 41.27], [6.86, 3.85, 41.27], [3.84, 2.11, 41.27], [4.36, 6.48, 39.83], [5.82, 5.63, 39.83], [4.36, 3.0, 39.82], [5.82, 3.85, 39.82], [7.37, 1.26, 39.83], [7.37, 2.95, 39.83], [3.41, 6.55, 38.36], [3.26, 3.03, 38.38], [6.35, 4.67, 38.36], [6.06, 2.08, 37.83], [4.14, 5.76, 37.01], [3.56, 4.1, 37.06], [5.3, 4.41, 37.0], [5.86, 3.91, 35.43], [7.34, 3.05, 35.45], [5.86, 0.41, 35.61], [7.34, 1.27, 35.5], [4.38, 1.23, 35.97], [4.39, 3.03, 36.0]], "relaxed_positions_A": [[2.28, 1.32, 6.99], [-0.0, 2.64, 7.7], [0.01, 0.0, 9.44], [2.28, 1.32, 11.03], [0.0, 2.63, 12.04], [2.28, 1.32, 13.95], [0.0, 2.63, 14.96], [0.0, 0.0, 16.6], [2.28, 1.32, 18.23], [0.0, 2.63, 19.24], [2.28, 1.32, 21.16], [0.0, 2.63, 22.16], [0.0, 0.0, 23.8], [2.28, 1.32, 25.44], [0.0, 2.63, 26.44], [2.28, 1.32, 28.36], [0.02, 2.66, 29.26], [0.61, 0.45, 31.15], [2.73, 1.9, 32.56], [-0.15, 2.21, 33.9], [-0.0, 5.27, 6.99], [-2.28, 6.59, 7.7], [-2.27, 3.95, 9.44], [0.0, 5.26, 11.03], [-2.28, 6.58, 12.04], [0.0, 5.26, 13.95], [-2.28, 6.58, 14.96], [-2.28, 3.95, 16.6], [0.0, 5.26, 18.23], [-2.28, 6.58, 19.24], [0.0, 5.26, 21.16], [-2.28, 6.58, 22.16], [-2.28, 3.95, 23.8], [0.0, 5.26, 25.44], [-2.28, 6.58, 26.44], [0.0, 5.26, 28.36], [-2.3, 6.54, 29.49], [-1.62, 4.13, 31.28], [0.3, 5.5, 33.0], [-1.8, 7.21, 33.64], [6.84, 1.32, 6.99], [4.56, 2.64, 7.7], [4.57, 0.0, 9.44], [6.84, 1.32, 11.03], [4.56, 2.63, 12.04], [6.84, 1.32, 13.95], [4.56, 2.63, 14.96], [4.56, 0.0, 16.6], [6.84, 1.32, 18.23], [4.56, 2.63, 19.24], [6.84, 1.32, 21.16], [4.56, 2.63, 22.16], [4.56, 0.0, 23.8], [6.84, 1.32, 25.44], [4.56, 2.63, 26.44], [6.84, 1.32, 28.36], [4.54, 2.64, 29.32], [4.64, 0.07, 31.01], [7.1, 1.33, 32.01], [5.32, 2.13, 34.05], [4.56, 5.27, 6.99], [2.28, 6.59, 7.7], [2.29, 3.95, 9.44], [4.56, 5.26, 11.03], [2.28, 6.58, 12.04], [4.56, 5.26, 13.95], [2.28, 6.58, 14.96], [2.28, 3.95, 16.6], [4.56, 5.26, 18.23], [2.28, 6.58, 19.24], [4.56, 5.26, 21.16], [2.28, 6.58, 22.16], [2.28, 3.95, 23.8], [4.56, 5.26, 25.44], [2.28, 6.58, 26.44], [4.56, 5.26, 28.36], [2.25, 6.54, 29.36], [2.22, 4.01, 30.76], [5.08, 5.46, 33.68], [2.5, 7.1, 34.0], [0.2, 6.59, 46.87], [4.78, 0.29, 46.86], [-1.18, 7.4, 46.87], [2.78, 7.39, 45.98], [0.76, 5.63, 45.64], [0.77, 3.88, 45.63], [2.28, 4.76, 45.64], [-1.75, 6.49, 44.17], [-0.28, 5.65, 44.17], [2.81, 0.38, 44.17], [4.28, 1.23, 44.17], [1.27, 6.54, 44.17], [5.83, 0.34, 44.17], [1.78, 3.87, 42.72], [1.78, 5.65, 42.72], [0.24, 4.76, 42.72], [-0.25, 7.39, 42.05], [2.27, 3.02, 41.37], [2.27, 6.5, 41.37], [-0.74, 4.76, 41.37], [4.34, 1.23, 39.93], [5.8, 0.39, 39.93], [-0.22, 5.65, 39.92], [1.24, 6.49, 39.92], [2.79, 3.91, 39.93], [2.79, 5.6, 39.93], [3.2, 1.21, 38.49], [-1.17, 5.58, 38.44], [1.77, 7.49, 38.5], [1.11, 4.52, 37.78], [3.55, 0.17, 37.17], [-0.42, 6.37, 37.04], [0.7, 7.73, 37.19], [1.19, 6.48, 36.05], [2.72, 5.5, 36.03], [1.25, 3.05, 35.61], [2.71, 3.84, 35.67], [-0.28, 3.9, 35.57], [-0.31, 5.59, 35.45], [0.2, 1.32, 46.87], [0.22, 2.93, 46.86], [-1.18, 2.13, 46.87], [2.78, 2.12, 45.98], [0.76, 0.37, 45.64], [5.33, 6.52, 45.63], [-2.28, 7.39, 45.64], [7.37, 1.23, 44.17], [8.84, 0.38, 44.17], [-1.75, 3.02, 44.17], [-0.28, 3.87, 44.17], [1.27, 1.28, 44.17], [1.27, 2.97, 44.17], [-2.78, 6.5, 42.72], [1.78, 0.38, 42.72], [4.8, 7.39, 42.72], [-0.25, 2.13, 42.05], [-2.29, 5.65, 41.37], [2.27, 1.23, 41.37], [3.82, 7.39, 41.37], [-0.22, 3.86, 39.93], [1.24, 3.02, 39.93], [-0.22, 0.38, 39.92], [1.24, 1.23, 39.92], [-1.77, 6.54, 39.93], [2.79, 0.34, 39.93], [-1.23, 3.81, 38.47], [7.89, 0.43, 38.48], [1.69, 2.14, 38.48], [-3.48, 7.64, 37.72], [-0.81, 2.99, 37.07], [8.35, 1.24, 37.08], [0.74, 2.15, 37.08], [1.26, 1.26, 35.59], [2.71, 0.45, 35.72], [5.79, 5.71, 35.94], [-1.8, 6.67, 35.95], [4.22, 6.58, 35.61], [8.84, 0.38, 35.58], [4.76, 3.95, 46.87], [4.78, 5.56, 46.86], [3.38, 4.77, 46.87], [-1.78, 4.76, 45.98], [5.32, 3.0, 45.64], [5.33, 1.25, 45.63], [6.84, 2.13, 45.64], [2.81, 3.86, 44.17], [4.28, 3.01, 44.17], [2.81, 5.65, 44.17], [4.28, 6.5, 44.17], [5.83, 3.91, 44.17], [5.83, 5.61, 44.17], [6.34, 1.24, 42.72], [6.34, 3.02, 42.72], [4.8, 2.13, 42.72], [4.31, 4.76, 42.05], [6.83, 0.39, 41.37], [6.83, 3.87, 41.37], [3.82, 2.13, 41.37], [4.34, 6.5, 39.93], [5.8, 5.65, 39.93], [4.34, 3.02, 39.92], [5.8, 3.86, 39.92], [7.35, 1.28, 39.93], [7.35, 2.97, 39.93], [3.36, 6.56, 38.47], [3.21, 3.04, 38.49], [6.34, 4.68, 38.46], [6.12, 2.12, 37.87], [4.09, 5.76, 37.13], [3.56, 4.09, 37.15], [5.28, 4.43, 37.09], [5.86, 3.93, 35.52], [7.32, 3.02, 35.55], [5.86, 0.36, 35.66], [7.33, 1.28, 35.58], [4.45, 1.23, 36.08], [4.43, 3.04, 36.08]], "largest_force_eV_per_A": 0.026}, "notes_on_the_results": {"warnings": ["The Fermi level has reached r²SCAN's own valence band, whose carriers hold it back, so the barriers are less sure. The edges are read just behind the relaxed atoms.", "The crystals have begun to react or mix, and the values include that. These atoms have lost at least half of their shortest bonds to their own crystal, and are bonded to the other: 1 Sb of Mg₃Sb₂ (from Mg to B).", "The joined cell is the search's own, and wasn't started again from the lower bare film, so it may not be the lowest. A lower one would have a higher work, and could have another line-up and dipole.", "The comparison with measurements had each search's own bare slabs and joined cell, so it doesn't test a work that is found this way.", "The comparison with measurements had no search of the whole zone, and took every spin–orbit shift from r²SCAN, so it doesn't test how the edges of Mg₃Sb₂ are found here."]}, "run_times": ["structure search with the learned potential PET-MAD and D3 (197 atoms): 545 s on 16 vCPUs (AMD EPYC).", "r²SCAN+rVV10 potentials and edges of a bulk crystal in our DFT code (5 atoms): 9 s on 16 vCPUs (AMD EPYC).", "HSE06 band edges of a bulk crystal in our DFT code (5 atoms): 8 s on 16 vCPUs (AMD EPYC).", "r²SCAN+rVV10 relaxation of a slab in our DFT code, 5 runs (80 to 197 atoms): 93 to 825 s each on 16 vCPUs (Intel Xeon).", "r²SCAN+rVV10 single point of a slab in our DFT code, 5 runs (80 to 197 atoms): 72 to 441 s each on 16 vCPUs (AMD EPYC, Intel Xeon).", "r²SCAN+rVV10 relaxation of the film that starts from the table's slab in our DFT code (117 atoms): 136 s on 16 vCPUs (Intel Xeon).", "r²SCAN+rVV10 single point of the film that starts from the table's slab in our DFT code (117 atoms): 116 s on 16 vCPUs (Intel Xeon).", "HSE06 band edges of Mg₃Sb₂, at listed points and over the zone, in our DFT code (5 atoms): 10 s on 16 vCPUs (AMD EPYC).", "HSE06 band edges of Mg₃Sb₂ over the zone, without and with spin–orbit coupling, each started from r²SCAN, in our DFT code (5 atoms): 53 s on 16 vCPUs (Intel Xeon)."]}